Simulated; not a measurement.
{"reaction": "PtF6 + SiCl3 → PtF5 + SiCl3F", "what": "Abstraction in the gas: SiCl3 takes F from Pt.", "about": "One reaction of two uncharged molecules in the gas. The first is a precursor for atomic layer or chemical vapour deposition, a fragment of one or the product of its earlier exchanges, and the other a co-reactant, etchant, by-product or radical that it may meet. Such reactions run where doses overlap, and are only analogues of those on a surface. The reaction was listed by rule, so the same pair may react faster in another way, and its molecules may never have been made. Each is taken as a monomer, though some, such as BH3 and many of Al's, dimerise. Formulas show which atoms are joined, and no multiple bonds.", "method": {"program": "PySCF 2.15.1, in Gaussian basis sets with density fitting. Elements beyond Kr have scalar-relativistic core potentials, and lighter ones no relativity.", "search": "The learned potential OrbMol-v2 searched each molecule's shapes, conformers and spins. It sought the path from random guesses with the bonds half made, and by drawing the free molecules together, and followed each saddle down on both sides. Isomers of one complex are taken to interconvert freely.", "structures": "The lowest few forms of each molecule and the lowest path's saddles were relaxed in ωB97X-D3(BJ), in def2-TZVP with def2-SVP on C and H. So were that path's intermediates, and the reactants' complex and the deepest one where the potential binds them by over 34 kJ/mol, in one whole spin. That functional also gave the harmonic vibrations (by finite differences), the dipoles, the Mayer bond orders and the Hirshfeld charges, whose free atoms are spherical, spin-restricted Hartree–Fock ones.", "energies": "Single points on those structures in def2-TZVPD, with no counterpoise correction. ωB97M-V is the main method, and each molecule has the spin that is lowest in it. Open shells are unrestricted, and so is a singlet saddle, pair's complex or molecule with a partly filled d shell, where ωB97X-D3(BJ) finds that lower. Those states were tested for stability only in that functional, from which the others start. The d⁰ molecules of Cr, Ru and Os were tested too, unless a doubt says otherwise, but are taken as open shells only where all four functionals prefer that by 8 kJ/mol or more, since exact exchange favours it. Other singlet molecules are restricted and untested. r²SCAN has no exact exchange, and usually puts barriers too low. Spin–orbit coupling is left out, but for the levels of free O, OH and halogen atoms, which are from separate first-order PBE0 runs in our DFT code.", "CCSD(T)": "On restricted Hartree–Fock orbitals with a frozen core, in def2-TZVPP, plus MP2's change on going to def2-QZVPP. It isn't extrapolated to a complete basis. Transition metals' outer s and p shells, and the d shells of Ga to Br and In to I, are correlated in these valence bases with no counterpoise correction, which overbinds their saddles and complexes (by up to 26 kJ/mol, or 39%, in a few tests in MP2).", "thermal_terms": "Ideal gases at 1 bar, of rigid rotors with unscaled harmonic vibrations, each in one conformer. The entropy of modes under about 100 cm⁻¹ is damped by Grimme's formula. All the methods share these terms.", "rates": "Transition-state theory from the free reactants over each saddle, with Eckart's tunnelling. That is in series with their meeting, as hard spheres 5 Å across, and with the products' parting, by detailed balance with such a meeting (or for a single product, with its falling apart at kT/h). They're forward rates, in the limit of high pressure, with any complex in a steady state. An error of 10 kJ/mol changes one eightfold at 300 °C. The shared entropies' error can be tenfold too, and isn't in the spread."}, "known_errors": ["Against measurements on small molecules, ωB97M-V missed three of our five marks. Its reaction enthalpies are off by 7 kJ/mol on average (8%) in 27 cases with no transition metal, which passed, and by 20 (24%) in 14 with one, which missed. Its 16 rates of abstraction are off threefold on average, which passed. Its 12 other rates are off twentyfold, and their changes between like cases by 106%, which missed. The worst are its only two of transition metals: Ti(NMe2)4 with NH3 is ten million times too slow, for no known reason, and Fe(CO)4 with H2, which changes spin, 20,000 times too fast. Its 20 activation energies are off by 7 kJ/mol (42%), which missed. In that order CCSD(T), which lacks that Ti case, is off by 6%, 16%, elevenfold, eightfold and 21%. Four more cases have no calculated rate. Nearly all the rates are of silanes and germanes, and none is of Mo, W, Ru, Rh or Ir, nor of an exchange between centres, a silylation, an addition to an oxo or a transfer of O.", "In 47 random cases with a rate, most of them small, a separate search from other random starts gave one over ten times higher in 1 (2%), by 300,000 times, and over ten times lower in 2.", "DFT refines only the potential's lowest saddle for a stage, unless that fails. "], "molecules": {"PtF6": {"spin": "triplet", "other_spins_over_it_kJ_mol": {"singlet, as one determinant that mixes spins (⟨S²⟩ is 1.00 in ωB97M-V), so the pure spin's gap can be twice this": {"ωB97M-V": 18.5, "PW6B95-D3(BJ)": 15.6, "PBE0-D3(BJ)": 16.4, "r²SCAN-D4": 15.9}}, "reacting_bonds": ["Pt–F 1.82 Å, order 0.93"], "charges_e": ["Pt +1.05"], "dipole_D": 0.0, "symmetry_number": 24}, "SiCl3": {"spin": "doublet", "dipole_D": 0.59, "symmetry_number": 3}, "PtF5": {"spin": "doublet", "charges_e": ["Pt +1.01"], "dipole_D": 1.74, "symmetry_number": 4}, "SiCl3F": {"spin": "singlet", "reacting_bonds": ["Si–F 1.58 Å, order 1.18"], "charges_e": ["Si +0.42"], "dipole_D": 0.54, "symmetry_number": 3}}, "reaction_enthalpy_at_298_K_kJ_mol": {"ωB97M-V": -477.9, "PW6B95-D3(BJ)": -440.4, "PBE0-D3(BJ)": -418.7, "r²SCAN-D4": -366.3, "CCSD(T)": -470.5, "range": "111.6 kJ/mol, 26% of their mean size", "signs": "agree"}, "of_which_zero_point_kJ_mol": 0.6, "reaction_entropy_at_298_K_J_mol_K": 13.2, "ωB97M-V_reaction_free_energy_at_1_bar_kJ_mol": {"100 °C": -482.7, "200 °C": -483.8, "300 °C": -484.8, "400 °C": -485.7}, "paths": [{"whole_spin": "doublet", "tries": 272, "path": "The lowest that one search found. A lower one may exist.", "another_search": "Those tries were in two searches, of which the other gave a path that DFT didn't confirm whole.", "stages": [{"no_barrier": "On the potential the free reactants can fall together into the products' complex with no barrier. ωB97X-D3(BJ) single points at 20 places on that approach, from +4 to -559 kJ/mol over those molecules in their lowest spins, show none over 4 kJ/mol, though one between two of them wouldn't show, and that functional and basis tend to bind more than ωB97M-V does."}], "lowest_complexes_found": [{"what": "the products' complex", "enthalpy_over_the_free_reactants_at_298_K_kJ_mol": {"ωB97M-V": -585.7, "PW6B95-D3(BJ)": -547.9, "PBE0-D3(BJ)": -526.8, "r²SCAN-D4": -479.6, "range": "106.1 kJ/mol, 20% of their mean size", "signs": "agree"}, "entropy_at_298_K_J_mol_K": -154.8, "parting": ["Pt–F 3.89 Å, order 0.00"], "forming": ["Si–F 1.56 Å, order 1.25"], "other_bonds_between_the_two": ["Pt–Cl 2.39 Å, order 0.45"], "charge_on_the_first_reactants_atoms_e": -0.44, "spin_on_them": 1.0}]}], "rates": {"no_saddle": "The methods enter only by the reaction's free energy, so their agreement says nothing of the rate's error.", "°C": [100, 200, 300, 400], "log10_rate_constant_cm3_per_molecule_and_s": {"hard spheres": [-9.6, -9.6, -9.5, -9.5]}, "ωB97M-V_log10_chance_per_collision": [0.0, 0.0, 0.0, 0.0], "ωB97M-V_limited_at_300_°C_by": "the reactants' meeting, so this is only a ceiling, and the need to line up can make the real rate far lower"}, "doubts": ["An open 5d shell has strong spin–orbit coupling, which is left out, and can move these energies by tens of kJ/mol."], "run_times": ["search over shapes, conformers and spins, with the learned potential OrbMol-v2, 4 runs (4 to 7 atoms): 13 to 31 s each on 4 vCPUs (AMD EPYC, Intel Xeon).", "ωB97X-D3(BJ) relaxations and vibrations, and single points in four functionals, in PySCF, 2 runs (6 to 7 atoms): 1,900 to 4,288 s each on 16 vCPUs (AMD EPYC).", "ωB97X-D3(BJ) relaxations and vibrations, and single points in four functionals, in PySCF (4 atoms): 217 s on 4 vCPUs (AMD EPYC).", "ωB97X-D3(BJ) relaxations and vibrations, and single points in four functionals, in PySCF (5 atoms): 98 s on 8 vCPUs (AMD EPYC).", "search for a reaction's path, with the learned potential OrbMol-v2, 2 runs (11 atoms): 268 to 524 s each on 16 vCPUs (AMD EPYC, Intel Xeon).", "ωB97X-D3(BJ) saddle search and vibrations, and single points in four functionals, in PySCF (11 atoms): 16,326 s on 16 vCPUs (AMD EPYC).", "ωB97X-D3(BJ) relaxation of a complex, its vibrations, and single points in four functionals, in PySCF, 4 runs (11 atoms): 2,791 to 6,826 s each on 16 vCPUs (AMD EPYC).", "ωB97X-D3(BJ) single points along a path, in PySCF (11 atoms): 5,777 s on 16 vCPUs (AMD EPYC).", "CCSD(T) in a triple-zeta basis, and MP2 in that and a quadruple-zeta one, in PySCF, 2 runs (6 to 7 atoms): 2,470 to 3,444 s each on 16 vCPUs (AMD EPYC).", "CCSD(T) in a triple-zeta basis, and MP2 in that and a quadruple-zeta one, in PySCF, 2 runs (4 to 5 atoms): 212 to 302 s each on 8 vCPUs (AMD EPYC)."]}